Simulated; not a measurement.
{"series": "Thermal ALD on Ti₅Si₃(0001) from Ti(N(CH3)2)2Cl2", "what_changes": "the co-reactant", "about": "These values are gathered from the members' own records, and the series may have further members that aren't given here. A pair of members is compared in the methods that have both. The methods disagree on it if two put it in opposite orders, each by more than any stated margin, and it's otherwise too close to tell if one is within that margin. Signs are counted likewise. A percentage is null where the mean size is within the margin. Agreement between methods doesn't show that they're right.", "quantities": [{"quantity": "the lowest temperature at which the film grows, limited or not, in K", "methods_and_checks": ["Our own mean-field simulations of thermal ALD on one face of the film, every 25 °C from 50 to 650 °C, with rate constants from plane-wave DFT: rev-vdW-DF2's structures and vibrations, and each functional's single points. Doses are 10 Pa of the precursor for 2 s and 100 Pa of each co-reactant for 10 s. optB88-vdW is close kin to rev-vdW-DF2, and RPBE has no dispersion, which can give a molecule a false barrier to landing. The model has only the film's own surface and buries free carbon only where a quantity says so, so it can miss the decomposition that ends a real window. It assumes that by-products never return, so that an uphill cycle can run, that a dose of Si or B limits itself, and that just one layer of a compound film can react in a cycle, and mixes freely. It also assumes that H and a co-reactant's own species don't crowd the precursor's, though in DFT's layers they do. Many windows rest on that, so a note gives rev-vdW-DF2's value with shared crowding where it differs. Each cycle has its own list of steps, whose choice can change a carbon-bearing precursor's growth hundreds of times, and decide whether there is any. A full layer can jam, since a step's products need their whole size in it, which can give a false lack of growth. Growth can be very sensitive to those sizes: making one residue 7% smaller cut one cycle's a hundredfold, and giving fragments that differ only in H their own sizes, in place of one, moved some onsets by over 200 K, in several functionals alike. Growth counts as the film's where it's near its composition, the precursor doesn't go on depositing with its residues, and no one foreign solid stays favoured, with over one atom a nm² of its foreign elements on the face, through all the doses (in unlimited growth, the precursor's) of the last cycle, or of most of the last ones where they swing. One usually is after some dose, so a real film may be impure. Growth doesn't count as self-limited where a longer dose of the precursor, or of a co-reactant with Al or Zn, was found to raise the deposit steeply, to several layers. All four functionals put every checked deposition from a halide, a carbonyl or RuO4 too far uphill, by about half of its enthalpy's mean size, so a lack of growth, or etching, may be false even where they agree. This model missed our pass mark against published processes (70% of each outcome right, and temperatures within 50 K, better than guessing their median and 75% in order). So did an earlier version, whose cases guided its changes. It ran at its own doses, on flat faces, and is fitted to no case, but wasn't built blind to any. Growth counted, self-limited or not, at any temperature that the paper tried, unless one foreign solid stayed favoured. The figures are rev-vdW-DF2's. Its new cases are too few for a pass. Of 6 processes that grew the metal, it grew it in 3, but all of those are just old cases with one more dose. In 6 that grew an oxide or a nitride, it grew no metal, but nothing else either. For 7 precursors, its temperatures of decomposition were a mean 219 K from the published ones (42% of the absolute temperature; +162 K with its sign), or 120 K (23%; +40 K) if their carbon can become graphite, against 85 K for guessing their median. Many of the published ones are only upper bounds, and one is disputed. On the old cases, which are no test of the changes, it grew the metal in 19 of the 24 that did (RPBE in 4, and rev-vdW-DF2 in 2 if every adsorbate crowds every other), and wrongly in 3 of the 11 that didn't. It was off by 78 K (16%; +58 K) in 18 lowest reported temperatures of growth, against 47 K for guessing, and by 267 K (50%; +255 K) in 8 of decomposition, or 126 K (24%; +37 K) with graphite, against 86 K. Temperatures outside 50 to 650 °C count as those ends, and without graphite 9 of the 15 precursors didn't decompose below 650 °C. Most of the processes that grew the metal burn the ligands of Ru, Rh or Ir, and none confirms the model's growth from a chloride, or of a silicide or an aluminide. The model also missed our pass mark on published processes for Co, Cu, Ni, Pt, W and four nitrides, with no silicide or aluminide among them. They were listed beforehand, but the model was then changed after runs on closely related cycles, and a few weren't calculated. In rev-vdW-DF2 it grew the metal in 13 of 15 that did (7 if every adsorbate crowds every other, and 4 in RPBE), though two of those were only a Cu precursor's own decomposition. The count stayed at 13 until more of nitrogen's steps were added, which made it 14, but that came after these results had been seen, so the gain is no test. It grew the metal in just 2 of 12 more that had been set aside as poorer tests. It grew a conducting nitride in 2 of 10 that did, and only from 450 °C. Of 28 that gave an oxide, another nitride or nothing, it wrongly grew the conductor in 11 (4 with that crowding), and nothing in 14. With O₂ or O₃ as the only co-reactant, all 12 processes of Co, Cu, Ni and W really gave oxides, but it gave the metal in 7. It was off by a mean 122 K (23% of the absolute temperature; +89 K with its sign) in 11 lowest reported temperatures of growth, most of all on the nitrides, against 79 K for guessing their median. In 11 temperatures of decomposition, many only bounds and none on Cu or Ni, it was off by 264 K (51%; +264 K), or 135 K (26%; +84 K) with graphite, against 66 K. Those figures count as 650 °C the 2 that didn't grow below that, and the 7 that didn't decompose (1 with graphite)."], "members": [{"member": "Si2Cl6 and then H2", "note": "None up to 923 K in rev-vdW-DF2, r²SCAN+rVV10, optB88-vdW and RPBE. With shared crowding, 498 K. Any metal from the precursor by itself grows at this compound face's rates, though it would soon cover the face, so such growth may be false. The precursor's carbon has no sink in the model's main runs, so any that stays shuts the face, and limits the growth by assumption. A lack of deposition by the precursor alone, or a window's upper end, is therefore no sign that it's stable. In the other limit, if its carbon can also become graphite with no barrier, which may be too easy, the precursor alone first goes on depositing at 300 °C in rev-vdW-DF2. Only bare C atoms and chains become graphite, so any other fragments can jam the face, and delay that by over 100 K. In rev-vdW-DF2 at 350 to 400 °C a dose converts or removes nearly all of the main solid in the one layer within reach, so with a deeper reach it might go on."}, {"member": "Si2H6", "note": "None up to 923 K in rev-vdW-DF2, r²SCAN+rVV10, optB88-vdW and RPBE. Any metal from the precursor by itself grows at this compound face's rates, though it would soon cover the face, so such growth may be false. The precursor's carbon has no sink in the model's main runs, so any that stays shuts the face, and limits the growth by assumption. A lack of deposition by the precursor alone, or a window's upper end, is therefore no sign that it's stable. In the other limit, if its carbon can also become graphite with no barrier, which may be too easy, the precursor alone first goes on depositing at 300 °C in rev-vdW-DF2. Only bare C atoms and chains become graphite, so any other fragments can jam the face, and delay that by over 100 K. At 150 °C in RPBE the cycles don't settle, but swing, and their mean is given. Such swings need the model's uniform layer, and may not be real."}, {"member": "Si3H8", "note": "None up to 923 K in rev-vdW-DF2, r²SCAN+rVV10, optB88-vdW and RPBE. Any metal from the precursor by itself grows at this compound face's rates, though it would soon cover the face, so such growth may be false. The precursor's carbon has no sink in the model's main runs, so any that stays shuts the face, and limits the growth by assumption. A lack of deposition by the precursor alone, or a window's upper end, is therefore no sign that it's stable. In the other limit, if its carbon can also become graphite with no barrier, which may be too easy, the precursor alone first goes on depositing at 300 °C in rev-vdW-DF2. Only bare C atoms and chains become graphite, so any other fragments can jam the face, and delay that by over 100 K."}, {"member": "SiCl4 and then H2", "note": "None up to 923 K in rev-vdW-DF2, r²SCAN+rVV10, optB88-vdW and RPBE. Any metal from the precursor by itself grows at this compound face's rates, though it would soon cover the face, so such growth may be false. The precursor's carbon has no sink in the model's main runs, so any that stays shuts the face, and limits the growth by assumption. A lack of deposition by the precursor alone, or a window's upper end, is therefore no sign that it's stable. In the other limit, if its carbon can also become graphite with no barrier, which may be too easy, the precursor alone first goes on depositing at 300 °C in rev-vdW-DF2. Only bare C atoms and chains become graphite, so any other fragments can jam the face, and delay that by over 100 K. In rev-vdW-DF2 at 375 to 400 °C a dose converts or removes nearly all of the main solid in the one layer within reach, so with a deeper reach it might go on."}, {"member": "SiH2Cl2", "note": "None up to 923 K in rev-vdW-DF2, r²SCAN+rVV10, optB88-vdW and RPBE. Any metal from the precursor by itself grows at this compound face's rates, though it would soon cover the face, so such growth may be false. The precursor's carbon has no sink in the model's main runs, so any that stays shuts the face, and limits the growth by assumption. A lack of deposition by the precursor alone, or a window's upper end, is therefore no sign that it's stable. In the other limit, if its carbon can also become graphite with no barrier, which may be too easy, the precursor alone first goes on depositing at 300 °C in rev-vdW-DF2. Only bare C atoms and chains become graphite, so any other fragments can jam the face, and delay that by over 100 K. In rev-vdW-DF2 at 250 to 400 °C a dose converts or removes nearly all of the main solid in the one layer within reach, so with a deeper reach it might go on."}, {"member": "SiH2I2", "note": "None up to 923 K in rev-vdW-DF2, r²SCAN+rVV10, optB88-vdW and RPBE. Any metal from the precursor by itself grows at this compound face's rates, though it would soon cover the face, so such growth may be false. The precursor's carbon has no sink in the model's main runs, so any that stays shuts the face, and limits the growth by assumption. A lack of deposition by the precursor alone, or a window's upper end, is therefore no sign that it's stable. In the other limit, if its carbon can also become graphite with no barrier, which may be too easy, the precursor alone first goes on depositing at 300 °C in rev-vdW-DF2. Only bare C atoms and chains become graphite, so any other fragments can jam the face, and delay that by over 100 K. Up to 400 °C the film is etched as TiI4 (which is assumed to be as volatile as TiBr4) in only some functionals (300 to 350 °C in rev-vdW-DF2; 250 to 400 °C in optB88-vdW; 200 to 325 °C in RPBE), so that may be their error."}, {"member": "SiH3CH3", "note": "None up to 923 K in rev-vdW-DF2, r²SCAN+rVV10, optB88-vdW and RPBE. Any metal from the precursor by itself grows at this compound face's rates, though it would soon cover the face, so such growth may be false. The precursor's carbon has no sink in the model's main runs, so any that stays shuts the face, and limits the growth by assumption. A lack of deposition by the precursor alone, or a window's upper end, is therefore no sign that it's stable. In the other limit, if its carbon can also become graphite with no barrier, which may be too easy, the precursor alone first goes on depositing at 300 °C in rev-vdW-DF2. Only bare C atoms and chains become graphite, so any other fragments can jam the face, and delay that by over 100 K. Near or below the simulated amounts of C*, DFT's layers rebuild the face or react, so their saturation is unsure, and a real face may go on reacting."}, {"member": "SiH3Cl", "note": "None up to 923 K in rev-vdW-DF2, r²SCAN+rVV10, optB88-vdW and RPBE. Any metal from the precursor by itself grows at this compound face's rates, though it would soon cover the face, so such growth may be false. The precursor's carbon has no sink in the model's main runs, so any that stays shuts the face, and limits the growth by assumption. A lack of deposition by the precursor alone, or a window's upper end, is therefore no sign that it's stable. In the other limit, if its carbon can also become graphite with no barrier, which may be too easy, the precursor alone first goes on depositing at 300 °C in rev-vdW-DF2. Only bare C atoms and chains become graphite, so any other fragments can jam the face, and delay that by over 100 K. At 175 to 200 °C in RPBE the cycles don't settle, but swing, and their mean is given. Such swings need the model's uniform layer, and may not be real."}, {"member": "SiH3N(CH3)2", "note": "None up to 923 K in rev-vdW-DF2, r²SCAN+rVV10, optB88-vdW and RPBE. With shared crowding, 523 K. Any metal from the precursor by itself grows at this compound face's rates, though it would soon cover the face, so such growth may be false. The precursor's carbon has no sink in the model's main runs, so any that stays shuts the face, and limits the growth by assumption. A lack of deposition by the precursor alone, or a window's upper end, is therefore no sign that it's stable. In the other limit, if its carbon can also become graphite with no barrier, which may be too easy, the precursor alone first goes on depositing at 300 °C in rev-vdW-DF2. Only bare C atoms and chains become graphite, so any other fragments can jam the face, and delay that by over 100 K. Near or below the simulated amounts of C*, DFT's layers rebuild the face or react, so their saturation is unsure, and a real face may go on reacting."}, {"member": "SiH4", "note": "None up to 923 K in rev-vdW-DF2, r²SCAN+rVV10 and optB88-vdW. With shared crowding, 573 K. Any metal from the precursor by itself grows at this compound face's rates, though it would soon cover the face, so such growth may be false. The precursor's carbon has no sink in the model's main runs, so any that stays shuts the face, and limits the growth by assumption. A lack of deposition by the precursor alone, or a window's upper end, is therefore no sign that it's stable. In the other limit, if its carbon can also become graphite with no barrier, which may be too easy, the precursor alone first goes on depositing at 300 °C in rev-vdW-DF2. Only bare C atoms and chains become graphite, so any other fragments can jam the face, and delay that by over 100 K. At 275 °C in r²SCAN+rVV10 the cycles don't settle, but swing, and their mean is given. Such swings need the model's uniform layer, and may not be real.", "RPBE": 473.0}, {"member": "SiH4 and then H2", "note": "None up to 923 K in rev-vdW-DF2, r²SCAN+rVV10 and optB88-vdW. With shared crowding, 548 K. Any metal from the precursor by itself grows at this compound face's rates, though it would soon cover the face, so such growth may be false. The precursor's carbon has no sink in the model's main runs, so any that stays shuts the face, and limits the growth by assumption. A lack of deposition by the precursor alone, or a window's upper end, is therefore no sign that it's stable. In the other limit, if its carbon can also become graphite with no barrier, which may be too easy, the precursor alone first goes on depositing at 300 °C in rev-vdW-DF2. Only bare C atoms and chains become graphite, so any other fragments can jam the face, and delay that by over 100 K. At 275 °C in r²SCAN+rVV10 the cycles don't settle, but swing, and their mean is given. Such swings need the model's uniform layer, and may not be real.", "RPBE": 473.0}, {"member": "SiHCl3 and then H2", "note": "None up to 923 K in rev-vdW-DF2, r²SCAN+rVV10, optB88-vdW and RPBE. Any metal from the precursor by itself grows at this compound face's rates, though it would soon cover the face, so such growth may be false. The precursor's carbon has no sink in the model's main runs, so any that stays shuts the face, and limits the growth by assumption. A lack of deposition by the precursor alone, or a window's upper end, is therefore no sign that it's stable. In the other limit, if its carbon can also become graphite with no barrier, which may be too easy, the precursor alone first goes on depositing at 300 °C in rev-vdW-DF2. Only bare C atoms and chains become graphite, so any other fragments can jam the face, and delay that by over 100 K. In rev-vdW-DF2 at 275 to 400 °C a dose converts or removes nearly all of the main solid in the one layer within reach, so with a deeper reach it might go on."}]}, {"quantity": "the width of the film's window of self-limited growth up to 400 °C, in K (25 for each temperature in it)", "methods_and_checks": ["Our own mean-field simulations of thermal ALD on one face of the film, every 25 °C from 50 to 650 °C, with rate constants from plane-wave DFT: rev-vdW-DF2's structures and vibrations, and each functional's single points. Doses are 10 Pa of the precursor for 2 s and 100 Pa of each co-reactant for 10 s. optB88-vdW is close kin to rev-vdW-DF2, and RPBE has no dispersion, which can give a molecule a false barrier to landing. The model has only the film's own surface and buries free carbon only where a quantity says so, so it can miss the decomposition that ends a real window. It assumes that by-products never return, so that an uphill cycle can run, that a dose of Si or B limits itself, and that just one layer of a compound film can react in a cycle, and mixes freely. It also assumes that H and a co-reactant's own species don't crowd the precursor's, though in DFT's layers they do. Many windows rest on that, so a note gives rev-vdW-DF2's value with shared crowding where it differs. Each cycle has its own list of steps, whose choice can change a carbon-bearing precursor's growth hundreds of times, and decide whether there is any. A full layer can jam, since a step's products need their whole size in it, which can give a false lack of growth. Growth can be very sensitive to those sizes: making one residue 7% smaller cut one cycle's a hundredfold, and giving fragments that differ only in H their own sizes, in place of one, moved some onsets by over 200 K, in several functionals alike. Growth counts as the film's where it's near its composition, the precursor doesn't go on depositing with its residues, and no one foreign solid stays favoured, with over one atom a nm² of its foreign elements on the face, through all the doses (in unlimited growth, the precursor's) of the last cycle, or of most of the last ones where they swing. One usually is after some dose, so a real film may be impure. Growth doesn't count as self-limited where a longer dose of the precursor, or of a co-reactant with Al or Zn, was found to raise the deposit steeply, to several layers. All four functionals put every checked deposition from a halide, a carbonyl or RuO4 too far uphill, by about half of its enthalpy's mean size, so a lack of growth, or etching, may be false even where they agree. This model missed our pass mark against published processes (70% of each outcome right, and temperatures within 50 K, better than guessing their median and 75% in order). So did an earlier version, whose cases guided its changes. It ran at its own doses, on flat faces, and is fitted to no case, but wasn't built blind to any. Growth counted, self-limited or not, at any temperature that the paper tried, unless one foreign solid stayed favoured. The figures are rev-vdW-DF2's. Its new cases are too few for a pass. Of 6 processes that grew the metal, it grew it in 3, but all of those are just old cases with one more dose. In 6 that grew an oxide or a nitride, it grew no metal, but nothing else either. For 7 precursors, its temperatures of decomposition were a mean 219 K from the published ones (42% of the absolute temperature; +162 K with its sign), or 120 K (23%; +40 K) if their carbon can become graphite, against 85 K for guessing their median. Many of the published ones are only upper bounds, and one is disputed. On the old cases, which are no test of the changes, it grew the metal in 19 of the 24 that did (RPBE in 4, and rev-vdW-DF2 in 2 if every adsorbate crowds every other), and wrongly in 3 of the 11 that didn't. It was off by 78 K (16%; +58 K) in 18 lowest reported temperatures of growth, against 47 K for guessing, and by 267 K (50%; +255 K) in 8 of decomposition, or 126 K (24%; +37 K) with graphite, against 86 K. Temperatures outside 50 to 650 °C count as those ends, and without graphite 9 of the 15 precursors didn't decompose below 650 °C. Most of the processes that grew the metal burn the ligands of Ru, Rh or Ir, and none confirms the model's growth from a chloride, or of a silicide or an aluminide. The model also missed our pass mark on published processes for Co, Cu, Ni, Pt, W and four nitrides, with no silicide or aluminide among them. They were listed beforehand, but the model was then changed after runs on closely related cycles, and a few weren't calculated. In rev-vdW-DF2 it grew the metal in 13 of 15 that did (7 if every adsorbate crowds every other, and 4 in RPBE), though two of those were only a Cu precursor's own decomposition. The count stayed at 13 until more of nitrogen's steps were added, which made it 14, but that came after these results had been seen, so the gain is no test. It grew the metal in just 2 of 12 more that had been set aside as poorer tests. It grew a conducting nitride in 2 of 10 that did, and only from 450 °C. Of 28 that gave an oxide, another nitride or nothing, it wrongly grew the conductor in 11 (4 with that crowding), and nothing in 14. With O₂ or O₃ as the only co-reactant, all 12 processes of Co, Cu, Ni and W really gave oxides, but it gave the metal in 7. It was off by a mean 122 K (23% of the absolute temperature; +89 K with its sign) in 11 lowest reported temperatures of growth, most of all on the nitrides, against 79 K for guessing their median. In 11 temperatures of decomposition, many only bounds and none on Cu or Ni, it was off by 264 K (51%; +264 K), or 135 K (26%; +84 K) with graphite, against 66 K. Those figures count as 650 °C the 2 that didn't grow below that, and the 7 that didn't decompose (1 with graphite)."], "members": [{"member": "Si2Cl6 and then H2", "note": "With shared crowding, 25 K. Any metal from the precursor by itself grows at this compound face's rates, though it would soon cover the face, so such growth may be false. The precursor's carbon has no sink in the model's main runs, so any that stays shuts the face, and limits the growth by assumption. A lack of deposition by the precursor alone, or a window's upper end, is therefore no sign that it's stable. In the other limit, if its carbon can also become graphite with no barrier, which may be too easy, the precursor alone first goes on depositing at 300 °C in rev-vdW-DF2. Only bare C atoms and chains become graphite, so any other fragments can jam the face, and delay that by over 100 K. In rev-vdW-DF2 at 350 to 400 °C a dose converts or removes nearly all of the main solid in the one layer within reach, so with a deeper reach it might go on.", "rev-vdW-DF2": 0.0, "r²SCAN+rVV10": 0.0, "optB88-vdW": 0.0, "RPBE": 0.0}, {"member": "Si2H6", "note": "Any metal from the precursor by itself grows at this compound face's rates, though it would soon cover the face, so such growth may be false. The precursor's carbon has no sink in the model's main runs, so any that stays shuts the face, and limits the growth by assumption. A lack of deposition by the precursor alone, or a window's upper end, is therefore no sign that it's stable. In the other limit, if its carbon can also become graphite with no barrier, which may be too easy, the precursor alone first goes on depositing at 300 °C in rev-vdW-DF2. Only bare C atoms and chains become graphite, so any other fragments can jam the face, and delay that by over 100 K. At 150 °C in RPBE the cycles don't settle, but swing, and their mean is given. Such swings need the model's uniform layer, and may not be real.", "rev-vdW-DF2": 0.0, "r²SCAN+rVV10": 0.0, "optB88-vdW": 0.0, "RPBE": 0.0}, {"member": "Si3H8", "note": "Any metal from the precursor by itself grows at this compound face's rates, though it would soon cover the face, so such growth may be false. The precursor's carbon has no sink in the model's main runs, so any that stays shuts the face, and limits the growth by assumption. A lack of deposition by the precursor alone, or a window's upper end, is therefore no sign that it's stable. In the other limit, if its carbon can also become graphite with no barrier, which may be too easy, the precursor alone first goes on depositing at 300 °C in rev-vdW-DF2. Only bare C atoms and chains become graphite, so any other fragments can jam the face, and delay that by over 100 K.", "rev-vdW-DF2": 0.0, "r²SCAN+rVV10": 0.0, "optB88-vdW": 0.0, "RPBE": 0.0}, {"member": "SiCl4 and then H2", "note": "Any metal from the precursor by itself grows at this compound face's rates, though it would soon cover the face, so such growth may be false. The precursor's carbon has no sink in the model's main runs, so any that stays shuts the face, and limits the growth by assumption. A lack of deposition by the precursor alone, or a window's upper end, is therefore no sign that it's stable. In the other limit, if its carbon can also become graphite with no barrier, which may be too easy, the precursor alone first goes on depositing at 300 °C in rev-vdW-DF2. Only bare C atoms and chains become graphite, so any other fragments can jam the face, and delay that by over 100 K. In rev-vdW-DF2 at 375 to 400 °C a dose converts or removes nearly all of the main solid in the one layer within reach, so with a deeper reach it might go on.", "rev-vdW-DF2": 0.0, "r²SCAN+rVV10": 0.0, "optB88-vdW": 0.0, "RPBE": 0.0}, {"member": "SiH2Cl2", "note": "Any metal from the precursor by itself grows at this compound face's rates, though it would soon cover the face, so such growth may be false. The precursor's carbon has no sink in the model's main runs, so any that stays shuts the face, and limits the growth by assumption. A lack of deposition by the precursor alone, or a window's upper end, is therefore no sign that it's stable. In the other limit, if its carbon can also become graphite with no barrier, which may be too easy, the precursor alone first goes on depositing at 300 °C in rev-vdW-DF2. Only bare C atoms and chains become graphite, so any other fragments can jam the face, and delay that by over 100 K. In rev-vdW-DF2 at 250 to 400 °C a dose converts or removes nearly all of the main solid in the one layer within reach, so with a deeper reach it might go on.", "rev-vdW-DF2": 0.0, "r²SCAN+rVV10": 0.0, "optB88-vdW": 0.0, "RPBE": 0.0}, {"member": "SiH2I2", "note": "Any metal from the precursor by itself grows at this compound face's rates, though it would soon cover the face, so such growth may be false. The precursor's carbon has no sink in the model's main runs, so any that stays shuts the face, and limits the growth by assumption. A lack of deposition by the precursor alone, or a window's upper end, is therefore no sign that it's stable. In the other limit, if its carbon can also become graphite with no barrier, which may be too easy, the precursor alone first goes on depositing at 300 °C in rev-vdW-DF2. Only bare C atoms and chains become graphite, so any other fragments can jam the face, and delay that by over 100 K. Up to 400 °C the film is etched as TiI4 (which is assumed to be as volatile as TiBr4) in only some functionals (300 to 350 °C in rev-vdW-DF2; 250 to 400 °C in optB88-vdW; 200 to 325 °C in RPBE), so that may be their error.", "rev-vdW-DF2": 0.0, "r²SCAN+rVV10": 0.0, "optB88-vdW": 0.0, "RPBE": 0.0}, {"member": "SiH3CH3", "note": "Any metal from the precursor by itself grows at this compound face's rates, though it would soon cover the face, so such growth may be false. The precursor's carbon has no sink in the model's main runs, so any that stays shuts the face, and limits the growth by assumption. A lack of deposition by the precursor alone, or a window's upper end, is therefore no sign that it's stable. In the other limit, if its carbon can also become graphite with no barrier, which may be too easy, the precursor alone first goes on depositing at 300 °C in rev-vdW-DF2. Only bare C atoms and chains become graphite, so any other fragments can jam the face, and delay that by over 100 K. Near or below the simulated amounts of C*, DFT's layers rebuild the face or react, so their saturation is unsure, and a real face may go on reacting.", "rev-vdW-DF2": 0.0, "r²SCAN+rVV10": 0.0, "optB88-vdW": 0.0, "RPBE": 0.0}, {"member": "SiH3Cl", "note": "Any metal from the precursor by itself grows at this compound face's rates, though it would soon cover the face, so such growth may be false. The precursor's carbon has no sink in the model's main runs, so any that stays shuts the face, and limits the growth by assumption. A lack of deposition by the precursor alone, or a window's upper end, is therefore no sign that it's stable. In the other limit, if its carbon can also become graphite with no barrier, which may be too easy, the precursor alone first goes on depositing at 300 °C in rev-vdW-DF2. Only bare C atoms and chains become graphite, so any other fragments can jam the face, and delay that by over 100 K. At 175 to 200 °C in RPBE the cycles don't settle, but swing, and their mean is given. Such swings need the model's uniform layer, and may not be real.", "rev-vdW-DF2": 0.0, "r²SCAN+rVV10": 0.0, "optB88-vdW": 0.0, "RPBE": 0.0}, {"member": "SiH3N(CH3)2", "note": "With shared crowding, 25 K. Any metal from the precursor by itself grows at this compound face's rates, though it would soon cover the face, so such growth may be false. The precursor's carbon has no sink in the model's main runs, so any that stays shuts the face, and limits the growth by assumption. A lack of deposition by the precursor alone, or a window's upper end, is therefore no sign that it's stable. In the other limit, if its carbon can also become graphite with no barrier, which may be too easy, the precursor alone first goes on depositing at 300 °C in rev-vdW-DF2. Only bare C atoms and chains become graphite, so any other fragments can jam the face, and delay that by over 100 K. Near or below the simulated amounts of C*, DFT's layers rebuild the face or react, so their saturation is unsure, and a real face may go on reacting.", "rev-vdW-DF2": 0.0, "r²SCAN+rVV10": 0.0, "optB88-vdW": 0.0, "RPBE": 0.0}, {"member": "SiH4", "note": "With shared crowding, 25 K. Any metal from the precursor by itself grows at this compound face's rates, though it would soon cover the face, so such growth may be false. The precursor's carbon has no sink in the model's main runs, so any that stays shuts the face, and limits the growth by assumption. A lack of deposition by the precursor alone, or a window's upper end, is therefore no sign that it's stable. In the other limit, if its carbon can also become graphite with no barrier, which may be too easy, the precursor alone first goes on depositing at 300 °C in rev-vdW-DF2. Only bare C atoms and chains become graphite, so any other fragments can jam the face, and delay that by over 100 K. At 275 °C in r²SCAN+rVV10 the cycles don't settle, but swing, and their mean is given. Such swings need the model's uniform layer, and may not be real.", "rev-vdW-DF2": 0.0, "r²SCAN+rVV10": 0.0, "optB88-vdW": 0.0}, {"member": "SiH4 and then H2", "note": "With shared crowding, 50 K. Any metal from the precursor by itself grows at this compound face's rates, though it would soon cover the face, so such growth may be false. The precursor's carbon has no sink in the model's main runs, so any that stays shuts the face, and limits the growth by assumption. A lack of deposition by the precursor alone, or a window's upper end, is therefore no sign that it's stable. In the other limit, if its carbon can also become graphite with no barrier, which may be too easy, the precursor alone first goes on depositing at 300 °C in rev-vdW-DF2. Only bare C atoms and chains become graphite, so any other fragments can jam the face, and delay that by over 100 K. At 275 °C in r²SCAN+rVV10 the cycles don't settle, but swing, and their mean is given. Such swings need the model's uniform layer, and may not be real.", "rev-vdW-DF2": 0.0, "r²SCAN+rVV10": 0.0, "optB88-vdW": 0.0}, {"member": "SiHCl3 and then H2", "note": "Any metal from the precursor by itself grows at this compound face's rates, though it would soon cover the face, so such growth may be false. The precursor's carbon has no sink in the model's main runs, so any that stays shuts the face, and limits the growth by assumption. A lack of deposition by the precursor alone, or a window's upper end, is therefore no sign that it's stable. In the other limit, if its carbon can also become graphite with no barrier, which may be too easy, the precursor alone first goes on depositing at 300 °C in rev-vdW-DF2. Only bare C atoms and chains become graphite, so any other fragments can jam the face, and delay that by over 100 K. In rev-vdW-DF2 at 275 to 400 °C a dose converts or removes nearly all of the main solid in the one layer within reach, so with a deeper reach it might go on.", "rev-vdW-DF2": 0.0, "r²SCAN+rVV10": 0.0, "optB88-vdW": 0.0, "RPBE": 0.0}]}]}